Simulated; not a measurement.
{"property": "segregation of a dopant, solute or vacancy to a planar fault", "host": "W", "host_structure": "bcc", "fault": "coherent twin boundary on (1 1 2)", "guest": "Cr on a site of W", "series": ["Guests on sites of W at the coherent twin boundary on (1 1 2) in bcc W"], "definition": "A segregation energy is that of the cell with the guest at a site, less that with it at the reference, 9.1 Å from the fault's middle. A negative one means that the fault binds the guest. The crystal is mirrored across the boundary.", "method": "r²SCAN, with plane waves and PAW, in a fixed periodic cell of 168 sites, in which the faults lie 18 Å apart and the guest 9.0 Å from its images. The learned potential PET-MAD, which knows no charge, relaxed 15 starts, with the guest or its neighbours pushed off each site. r²SCAN relaxed every atom, from each ideal site, keeping each start's symmetry, with each grain's centre held sideways, and also the joint centre of the two twin planes. The plane waves faded out smoothly about a cutoff of 480 eV, with Gaussian smearing of 0.2 eV, and energies are taken to zero width. It was relaxed on 4×4×1 k-points, and its energy is on 7×7×2. The DFT code's search for lower electronic states ran on each final structure, on the coarser mesh, and included magnetic ones. PBEsol and RPBE repeated the main sites as single points on r²SCAN's structures, at 390 and 390 eV. The structures were scaled by 0.995 for PBEsol and 1.009 for RPBE, which brings the pure host to that functional's own volume. There is no spin–orbit coupling, and no vibration or temperature. Neighbours are listed out to 3.35 Å, or to 1.22 times the nearest one's distance if that is more. The ideal sites, and any forms of the potential's, were relaxed both from a moment of 3.5 μB on the guest and from none.", "known_errors": "These segregation energies haven't been checked against measurements. Wider or longer cells, or denser k-meshes, moved the energies of ten substitutional solutes in nonmagnetic elemental metals by 0.005 eV (5%) on average, and at most by 0.02. Larger cells weren't tried in compounds. A search with three times the starts and no symmetry changed one of 13 cases drawn at random, none of them an interstitial, by over 0.01 eV. That was Ni in TiN, by 0.06, which can leave its site in several directions. A metal's expansion is an estimate, corrected by the finer mesh's stress and a guessed stiffness, and can differ by 0.05 Å from its relaxed structure's.", "doubts": ["Some of these results are doubtful; see the notes after them."], "segregation_energy_on_the_site_nearest_the_fault's_middle_eV": {"r2SCAN": 0.107, "PBEsol": 0.09, "RPBE": 0.087}, "agreement": "The methods agree on the sign. They span 0.02, or 21% of their mean size.", "lowest_site_near_the_fault": {"height_ang": -1.37, "segregation_energy_eV": {"r2SCAN": -0.121, "PBEsol": -0.11, "RPBE": -0.109}}, "sites": [{"height_ang": 0.0, "segregation_energy_eV": {"r2SCAN": 0.107, "PBEsol": 0.09, "RPBE": 0.087}, "r2SCAN": {"without_the_guest": {"neighbours_ang": "2 W at 2.744, 6 W at 2.787, 4 W at 3.190, 2 W at 3.215", "bader_charge_e": 0.02}, "neighbours_ang": "1 W at 2.719, 1 W at 2.726, 2 W at 2.754, 4 W at 2.766, 4 W at 3.177, 2 W at 3.201", "move_off_the_site_ang": 0.0, "bader_charge_e": 0.45, "moment_muB": 1.51, "segregation_on_the_coarser_mesh_eV": 0.103}}, {"height_ang": -1.37, "segregation_energy_eV": {"r2SCAN": -0.121, "PBEsol": -0.11, "RPBE": -0.109}, "r2SCAN": {"without_the_guest": {"neighbours_ang": "1 W at 2.721, 2 W at 2.729, 3 W at 2.743, 2 W at 2.788, 1 W at 3.154, 2 W at 3.161, 2 W at 3.190", "bader_charge_e": -0.02}, "neighbours_ang": "1 W at 2.642, 2 W at 2.675, 3 W at 2.705, 2 W at 2.782, 1 W at 3.098, 2 W at 3.131, 2 W at 3.197", "move_off_the_site_ang": 0.05, "bader_charge_e": 0.35, "segregation_on_the_coarser_mesh_eV": -0.124}}, {"height_ang": -2.63, "segregation_energy_eV": {"r2SCAN": -0.001}, "r2SCAN": {"without_the_guest": {"neighbours_ang": "2 W at 2.729, 3 W at 2.743, 2 W at 2.752, 1 W at 2.785, 4 W at 3.163, 1 W at 3.172, 1 W at 3.215", "bader_charge_e": 0.0}, "neighbours_ang": "3 W at 2.696, 4 W at 2.720, 1 W at 2.761, 5 W at 3.148, 1 W at 3.207", "move_off_the_site_ang": 0.01, "bader_charge_e": 0.39, "segregation_on_the_coarser_mesh_eV": -0.004}}, {"height_ang": -7.81, "segregation_energy_eV": {"r2SCAN": -0.001}, "r2SCAN": {"without_the_guest": {"neighbours_ang": "7 W at 2.745, 1 W at 2.749, 6 W at 3.170", "bader_charge_e": 0.0}, "neighbours_ang": "8 W at 2.716, 2 W at 3.151, 4 W at 3.157", "move_off_the_site_ang": 0.0, "bader_charge_e": 0.39, "segregation_on_the_coarser_mesh_eV": -0.001}}, {"height_ang": -9.11, "role": "the reference", "stands_at_eV": 0.0, "r2SCAN": {"without_the_guest": {"neighbours_ang": "8 W at 2.745, 6 W at 3.169", "bader_charge_e": 0.0}, "neighbours_ang": "8 W at 2.716, 2 W at 3.150, 4 W at 3.156", "move_off_the_site_ang": 0.0, "bader_charge_e": 0.4}}], "relaxation_volume_at_the_reference_from_the_cell's_pressure_r2SCAN_ang3": -3.8, "clean_fault_r2SCAN": {"energy_mJ_per_m2": 827, "expansion_along_the_normal_ang": 0.09, "volume_for_each_site_ang3": 16.0}, "perfect_crystal_r2SCAN": {"space_group": "Im-3m (229)", "unstrained_cell_to_which_the_indices_refer": {"a_ang": 3.169, "b_ang": 3.169, "c_ang": 3.169, "alpha": 90.0, "beta": 90.0, "gamma": 90.0}, "bulk_modulus_at_fixed_shape_and_sites_GPa": 319}, "structures_r2SCAN": {"about": "The atoms are those nearest the guest, in Å from it, with z along the fault's normal.", "cell_ang": [[0.0, -8.963, 0.0], [8.233, 4.482, 0.0], [0.0, 0.0, 36.425]], "at_a_height_of_0.0_ang": ["Cr 0.000 0.000 0.000", "W 2.719 0.000 0.000", "W -2.726 0.000 0.000", "W -0.892 0.000 -2.605", "W -0.892 0.000 2.605", "W 0.926 -2.226 -1.355", "W 0.926 -2.226 1.355", "W 0.926 2.226 -1.355", "W 0.926 2.226 1.355", "W -1.804 2.235 -1.358", "W -1.804 2.235 1.358", "W -1.804 -2.235 -1.358", "W -1.804 -2.235 1.358", "W 1.837 0.000 -2.621", "W 1.837 0.000 2.621", "W 0.002 4.482 0.000", "W -3.643 0.000 -2.625", "W -3.643 0.000 2.625", "W 3.675 -2.239 -1.366", "W 3.675 -2.239 1.366", "W 3.675 2.239 -1.366", "W 3.675 2.239 1.366", "W 0.024 -2.239 -3.923", "W 0.024 -2.239 3.923", "W 0.024 2.239 -3.923", "W 0.024 2.239 3.923"], "at_the_reference": ["Cr 0.000 0.000 0.000", "W -0.909 0.000 -2.557", "W 0.909 0.000 2.557", "W -0.905 2.220 1.277", "W 0.905 2.220 -1.277", "W -0.905 -2.220 1.277", "W 0.905 -2.220 -1.277", "W 2.717 0.000 0.000", "W -2.717 0.000 0.000", "W -1.818 0.000 2.572", "W 1.818 0.000 -2.572", "W -1.824 2.233 -1.285", "W 1.824 2.233 1.285", "W -1.824 -2.233 -1.285", "W 1.824 -2.233 1.285", "W 0.007 2.238 3.871", "W -0.007 2.238 -3.871", "W 0.007 -2.238 3.871", "W -0.007 -2.238 -3.871", "W -3.654 -2.239 1.289", "W 3.654 2.239 -1.289", "W -3.654 2.239 1.289", "W 3.654 -2.239 -1.289", "W 3.659 0.000 2.579", "W -3.659 0.000 -2.579", "W 0.000 -4.482 0.000"]}, "notes_on_the_results": {"doubts": ["The guest's moment differs by over 1 μB between sites, so their energies are of unlike magnetic states.", "In PBEsol the largest moments at the main sites are 0, 0 and 0 μB, unlike r²SCAN's, so its energies are of another magnetic state.", "In RPBE the largest moments at the main sites are 0, 0 and 0 μB, unlike r²SCAN's, so its energies are of another magnetic state."]}, "run_times": ["r²SCAN relaxation of the perfect crystal, in the DFT code (1 atoms): 11 s on 8 vCPUs (AMD EPYC).", "a search of a boundary's structures on the learned potential PET-MAD (28 atoms): 39 s on 16 vCPUs (Intel Xeon).", "r²SCAN relaxation of a fault, with single points of it and of the perfect crystal, in the DFT code (28 atoms): 978 s on 16 vCPUs (AMD EPYC).", "a search of a guest's sites and forms on the learned potential PET-MAD (168 atoms): 49 s on 16 vCPUs (Intel Xeon).", "r²SCAN runs of the wide cell without a guest, in the DFT code, 2 runs (168 atoms): 401 to 742 s each on 16 vCPUs (AMD EPYC, Intel Xeon).", "r²SCAN relaxation and single point of a guest at one site, in the DFT code, 8 runs (168 atoms): 92 to 313 s each on one H100.", "r²SCAN relaxation and single point of a guest at one site, in the DFT code, 2 runs (168 atoms): 2,560 to 4,913 s each on 32 vCPUs (AMD EPYC, Intel Xeon).", "PBEsol search for the perfect crystal's volume, in the DFT code (1 atoms): 5 s on 8 vCPUs (AMD EPYC).", "PBEsol single points on r²SCAN's structures, in the DFT code, 2 runs (168 atoms): 2,174 to 3,828 s each on 16 vCPUs (AMD EPYC 9755).", "PBEsol single points on r²SCAN's structures, in the DFT code (168 atoms): 54 s on one H100.", "RPBE search for the perfect crystal's volume, in the DFT code (1 atoms): 5 s on 8 vCPUs (AMD EPYC).", "RPBE single points on r²SCAN's structures, in the DFT code (168 atoms): 7,633 s on 16 vCPUs (Intel Xeon).", "RPBE single points on r²SCAN's structures, in the DFT code, 2 runs (168 atoms): 41 to 61 s each on one H100."]}